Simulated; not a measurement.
{"material": "F-43m BeTe(110) on F-43m BN(110)", "family": "junctions of semiconductors and insulators", "design": {"substrate": "BN F-43m", "film": "BeTe", "fit": 1}, "method": "One abrupt interface between two stoichiometric slabs in vacuum, at 0 K, with the film strained to the substrate. Indices are on the axes of each space group's standard setting. Each crystal was relaxed beforehand in r²SCAN+rVV10 in VASP. The learned potential PET-MAD ranked its faces and endings, and with D3 chose the arrangement, and but for magnetic metals and some other magnets set the film's thinning and inner displacements and each slab's far face, which DFT holds as they are. r²SCAN+rVV10 in our DFT code (PAW, 480 eV, dipole correction) relaxed up to 6 Å on each side of the interface, and the same atoms of each slab alone, for up to three pairs of endings. The values are those of the pair with the highest work of separation less the cost of its two cuts, which is the potential's less what the bare slabs gain in DFT. Band edges are those of the unstrained bulk crystals in HSE06, plus any spin–orbit shift from r²SCAN in VASP, lined up by the atoms' potentials in each slab's middle, and followed to the interface along any field there.", "check_against_measurements": {"summary": "The valence offsets were compared with published measurements on 103 pairs, whatever face was measured, and the conduction offsets on 40, many of them derived from measured gaps. They were 0.91 and 0.93 eV off (root mean square). Half of the valence offsets were within 0.38 eV, but 19 missed by over 1 eV, and the worst by 3.9 eV. Sorted afterwards, those with a face that is said to be made neutral by a partly filled plane, or with a warning of a field, did no better than predicting no change, and those with a gap of over 6 eV were about 1.2 eV off. The work and the dipole are unchecked. About a fifth of the library was added after this comparison: most of its magnets, ordered alloys and semimetals, every crystal of over 24 atoms, and those with Pr, Nd or a noble gas.", "properties": {"valence offset": {"bar": "missed, with a mean error in a change of 0.92 eV, against a bar of 0.35 and 1.76 for predicting no change", "least_change_taken_as_resolved": "0.95 eV"}, "conduction offset": {"bar": "missed, with a mean error in a change of 0.70 eV, against a bar of 0.35 and 1.42 for predicting no change", "least_change_taken_as_resolved": "0.95 eV"}}}, "known_limit": "Our DFT code often warns that a k-mesh, which is shifted off Γ, lacks the crystal's symmetry. For 107 bulk crystals with that warning, the HSE06 gaps were within 0.1 eV of VASP's. Its effect on the slabs is untested.", "warnings": ["Nothing tests how far the two crystals would react in time, or whether this interface could be grown. Other faces, endings or oxygen contents can give very different values."], "caution": "Some of these results are doubtful; see the notes after them.", "substrate": {"formula": "BN", "space_group": "F-43m", "lattice_lengths_A": [3.611, 3.611, 3.611], "face": "(110)", "cells_in_the_ending": 1, "outer_planes_before_relaxing": "BN, BN at 1.3 Å, BN at 2.6 Å", "on_the_relaxed_bare_face": "each element's outermost atom lies at a depth of 0.0 Å for N and 0.2 Å for B", "hse06_gap_eV": 5.79, "r2scan_rvv10_gap_without_spin_orbit_coupling_eV": 4.96, "spin_orbit_coupling_included": false, "bare_ionisation_energy_eV": 7.94, "bare_electron_affinity_eV": 2.15}, "film": {"formula": "BeTe", "space_group": "F-43m", "lattice_lengths_A": [5.645, 5.645, 5.645], "face": "(110)", "cells_in_the_ending": 1, "outer_planes_before_relaxing": "BeTe, BeTe at 2.0 Å", "on_the_relaxed_bare_face": "each element's outermost atom lies at a depth of 0.0 Å for Te and 0.6 Å for Be", "note": "The lattice lengths are the unstrained crystal's, and the bare levels the strained film's.", "hse06_gap_eV": 2.38, "r2scan_rvv10_gap_without_spin_orbit_coupling_eV": 2.3, "spin_orbit_coupling_included": true, "bare_ionisation_energy_eV": 5.64, "bare_electron_affinity_eV": 3.26}, "fit": "3 cells of BeTe(110) on 8 of BN(110), with [1-1-2] along [001], in 73.7 Å² and 236 atoms; the film is strained by +4.5% and +4.5% in the plane and −1.7% along its normal", "values": {"valence_offset_eV": 3.06, "conduction_offset_eV": -0.35, "work_of_separation_J_per_m2": 0.09, "shortest_distance_across_A": 1.74, "interface_dipole_eV": 0.76, "alignment": "straddling (type I), with the lower conduction edge in BeTe and the higher valence edge in BeTe"}, "standard_errors": {}, "definitions": {"valence_offset_eV": "The film's valence edge less the substrate's.", "conduction_offset_eV": "The film's conduction edge less the substrate's.", "work_of_separation_J_per_m2": "The energy to part the interface into two relaxed slabs, with the film still strained.", "shortest_distance_across_A": "The shortest distance between an atom of the substrate and one of the film.", "interface_dipole_eV": "How far joining raises the film's levels against the substrate's, from where a common vacuum level puts them."}, "search": ["the learned potential PET-MAD, with D3's dispersion, relaxed 32 placings, and has a work of separation of 0.14 J/m² for this one", "BN ends, before relaxing and in one cell of its face, in BN, BN at 1.3 Å, BN at 2.6 Å", "BeTe ends, before relaxing and in one cell of its face, in BeTe, BeTe at 2.0 Å"], "other_endings": [], "bonding": "shortest distance across 1.74 Å (Be–N, the film's atom first); contacts within 1.17 times their covalent radii and 0.7 Å of both atoms' shortest: Be–N 1.4 per nm² at 1.74 Å, Te–B 1.4 per nm² at 2.57 Å", "structure": {"cell_A": [[0.0, 7.221, 0.0], [-10.212, 0.0, 0.0], [0.0, 0.0, 48.0]], "symbols": "B N B N B N B N B N B N B N B N B N B N B N B N B N B N B N B N B N B N B N B N B N B N B N B N B N B N B N B N B N B N B N B N B N B N B N B N B N B N B N B N B N B N B N B N B N B N B N B N B N B N B N B N B N B N B N B N B N B N B N B N B N B N B N B N B N B N B N B N B N B N B N B N B N B N B N B N B N B N B N B N B N B N B N B N B N B N B N B N Be Te Be Te Be Te Be Te Be Te Be Te Be Te Be Te Be Te Be Te Be Te Be Te Be Te Be Te Be Te Be Te Be Te Be Te Be Te Be Te Be Te Be Te Be Te Be Te Be Te Be Te Be Te Be Te Be Te Be Te", "substrate_atoms": 176, "positions_from_the_learned_potential_A": [[-7.66, 3.42, 7.54], [-6.38, 2.76, 7.33], [-6.38, 1.8, 8.55], [-7.66, 0.92, 8.57], [-7.66, 7.22, 9.89], [-6.38, 2.71, 9.87], [-6.38, 1.81, 11.14], [-7.66, 0.9, 11.14], [-7.66, 3.61, 12.42], [-6.38, 2.71, 12.42], [-6.38, 1.81, 13.69], [-7.66, 0.9, 13.69], [-7.66, 0.0, 14.97], [-6.38, 2.71, 14.97], [-6.38, 1.81, 16.25], [-7.66, 0.9, 16.25], [-7.66, 7.22, 17.49], [-6.38, 2.71, 17.51], [-6.38, 1.81, 18.81], [-7.65, 0.93, 18.82], [-7.66, 7.04, 19.82], [-6.38, 2.77, 20.03], [-7.66, 7.03, 7.54], [-6.38, 6.38, 7.33], [-6.38, 5.41, 8.55], [-7.66, 4.53, 8.57], [-7.66, 3.61, 9.89], [-6.38, 6.32, 9.87], [-6.38, 5.42, 11.14], [-7.66, 4.51, 11.14], [-7.66, 7.22, 12.42], [-6.38, 6.32, 12.42], [-6.38, 5.42, 13.69], [-7.66, 4.51, 13.69], [-7.66, 3.61, 14.97], [-6.38, 6.32, 14.97], [-6.38, 5.42, 16.25], [-7.66, 4.51, 16.25], [-7.66, 3.61, 17.49], [-6.38, 6.32, 17.52], [-6.39, 5.42, 18.82], [-7.67, 4.54, 18.82], [-7.67, 3.43, 19.83], [-6.39, 6.38, 20.07], [-5.11, 3.42, 7.54], [-3.83, 2.76, 7.33], [-3.83, 1.8, 8.55], [-5.11, 0.92, 8.57], [-5.11, 7.22, 9.89], [-3.83, 2.71, 9.87], [-3.83, 1.81, 11.14], [-5.11, 0.9, 11.14], [-5.11, 3.61, 12.42], [-3.83, 2.71, 12.42], [-3.83, 1.81, 13.69], [-5.11, 0.9, 13.69], [-5.11, 0.0, 14.97], [-3.83, 2.71, 14.97], [-3.83, 1.81, 16.25], [-5.11, 0.9, 16.25], [-5.1, 7.21, 17.49], [-3.83, 2.71, 17.55], [-3.83, 1.77, 18.81], [-5.1, 0.93, 18.84], [-5.1, 7.02, 19.85], [-3.84, 2.82, 20.21], [-5.11, 7.03, 7.54], [-3.83, 6.38, 7.33], [-3.83, 5.41, 8.55], [-5.11, 4.53, 8.57], [-5.11, 3.61, 9.89], [-3.83, 6.32, 9.87], [-3.83, 5.42, 11.14], [-5.11, 4.51, 11.14], [-5.11, 7.22, 12.42], [-3.83, 6.32, 12.42], [-3.83, 5.42, 13.69], [-5.11, 4.51, 13.69], [-5.11, 3.61, 14.97], [-3.83, 6.32, 14.97], [-3.83, 5.42, 16.25], [-5.11, 4.51, 16.25], [-5.11, 3.6, 17.49], [-3.83, 6.32, 17.52], [-3.83, 5.42, 18.83], [-5.1, 4.54, 18.82], [-5.14, 3.47, 19.84], [-3.84, 6.35, 20.07], [-2.55, 3.42, 7.54], [-1.28, 2.76, 7.33], [-1.28, 1.8, 8.55], [-2.55, 0.92, 8.57], [-2.55, 7.22, 9.89], [-1.28, 2.71, 9.87], [-1.28, 1.81, 11.14], [-2.55, 0.9, 11.14], [-2.55, 3.61, 12.42], [-1.28, 2.71, 12.42], [-1.28, 1.81, 13.69], [-2.55, 0.9, 13.69], [-2.55, 0.0, 14.97], [-1.28, 2.71, 14.97], [-1.28, 1.81, 16.25], [-2.55, 0.9, 16.25], [-2.55, 7.22, 17.5], [-1.28, 2.71, 17.52], [-1.28, 1.81, 18.83], [-2.56, 0.93, 18.86], [-2.55, 7.04, 19.91], [-1.28, 2.8, 20.07], [-2.55, 7.03, 7.54], [-1.28, 6.38, 7.33], [-1.28, 5.41, 8.55], [-2.55, 4.53, 8.57], [-2.55, 3.61, 9.89], [-1.28, 6.32, 9.87], [-1.28, 5.42, 11.14], [-2.55, 4.51, 11.14], [-2.55, 7.22, 12.42], [-1.28, 6.32, 12.42], [-1.28, 5.42, 13.69], [-2.55, 4.51, 13.69], [-2.55, 3.61, 14.97], [-1.28, 6.32, 14.97], [-1.28, 5.42, 16.25], [-2.55, 4.51, 16.25], [-2.55, 3.61, 17.5], [-1.28, 6.32, 17.52], [-1.27, 5.42, 18.82], [-2.56, 4.54, 18.82], [-2.53, 3.47, 19.85], [-1.27, 6.36, 20.05], [-0.0, 3.42, 7.54], [-8.94, 2.76, 7.33], [-8.94, 1.8, 8.55], [-0.0, 0.92, 8.57], [-10.21, 7.22, 9.89], [-8.94, 2.71, 9.87], [-8.94, 1.81, 11.14], [-10.21, 0.9, 11.14], [0.0, 3.61, 12.42], [-8.94, 2.71, 12.42], [-8.94, 1.81, 13.69], [-10.21, 0.9, 13.69], [-10.21, 0.0, 14.97], [-8.94, 2.71, 14.97], [-8.94, 1.81, 16.25], [0.0, 0.9, 16.25], [-0.0, 0.0, 17.49], [-8.93, 2.71, 17.52], [-8.94, 1.81, 18.83], [-0.01, 0.94, 18.83], [-0.0, 7.03, 19.83], [-8.94, 2.77, 20.07], [-0.0, 7.03, 7.54], [-8.94, 6.38, 7.33], [-8.94, 5.41, 8.55], [-0.0, 4.53, 8.57], [-10.21, 3.61, 9.89], [-8.94, 6.32, 9.87], [-8.94, 5.42, 11.14], [-10.21, 4.51, 11.14], [0.0, 7.22, 12.42], [-8.94, 6.32, 12.42], [-8.94, 5.42, 13.69], [-10.21, 4.51, 13.69], [-10.21, 3.61, 14.97], [-8.94, 6.32, 14.97], [-8.94, 5.42, 16.25], [0.0, 4.51, 16.25], [-10.21, 3.61, 17.5], [-8.94, 6.32, 17.51], [-8.94, 5.42, 18.82], [-0.0, 4.54, 18.82], [-10.2, 3.44, 19.84], [-8.93, 6.39, 20.03], [-0.07, 4.2, 40.08], [-9.21, 2.1, 40.67], [-10.05, 0.92, 38.69], [-9.17, 5.77, 38.65], [-10.05, 4.52, 36.68], [-9.19, 2.13, 36.69], [-10.04, 0.91, 34.73], [-9.18, 5.75, 34.73], [-10.04, 4.52, 32.77], [-9.18, 2.14, 32.77], [-10.04, 0.91, 30.81], [-9.18, 5.75, 30.81], [-10.04, 4.52, 28.84], [-9.18, 2.14, 28.84], [-10.08, 0.89, 26.89], [-9.18, 5.75, 26.93], [-10.16, 4.53, 25.0], [-9.21, 2.12, 24.92], [-0.07, 0.57, 23.42], [-9.27, 5.62, 23.01], [-3.47, 6.6, 40.08], [-2.41, 4.5, 40.67], [-3.24, 3.33, 38.69], [-2.36, 0.95, 38.65], [-3.24, 6.93, 36.68], [-2.38, 4.54, 36.69], [-3.24, 3.32, 34.73], [-2.37, 0.94, 34.73], [-3.24, 6.93, 32.77], [-2.37, 4.55, 32.77], [-3.24, 3.32, 30.81], [-2.37, 0.94, 30.81], [-3.24, 6.93, 28.84], [-2.37, 4.55, 28.84], [-3.21, 3.36, 26.81], [-2.39, 0.94, 26.86], [-3.22, 6.85, 24.86], [-2.38, 4.53, 24.86], [-3.88, 2.44, 21.88], [-2.42, 0.78, 22.81], [-6.88, 1.79, 40.08], [-5.81, 6.91, 40.67], [-6.64, 5.74, 38.69], [-5.77, 3.36, 38.65], [-6.65, 2.12, 36.68], [-5.78, 6.95, 36.69], [-6.64, 5.73, 34.73], [-5.77, 3.34, 34.73], [-6.64, 2.12, 32.77], [-5.77, 6.95, 32.77], [-6.64, 5.73, 30.81], [-5.77, 3.34, 30.81], [-6.64, 2.12, 28.84], [-5.77, 6.95, 28.84], [-6.65, 5.71, 26.88], [-5.78, 3.33, 26.91], [-6.65, 2.07, 24.94], [-5.77, 6.95, 24.9], [-6.91, 5.44, 23.41], [-5.79, 3.33, 23.1]], "relaxed_positions_A": [[-7.66, 3.42, 7.54], [-6.38, 2.76, 7.33], [-6.38, 1.8, 8.55], [-7.66, 0.92, 8.57], [-7.66, 7.22, 9.89], [-6.38, 2.71, 9.87], [-6.38, 1.81, 11.14], [-7.66, 0.9, 11.14], [-7.66, 3.61, 12.42], [-6.38, 2.71, 12.42], [-6.38, 1.81, 13.69], [-7.66, 0.9, 13.69], [-7.66, 0.0, 14.97], [-6.38, 2.71, 14.97], [-6.38, 1.81, 16.25], [-7.66, 0.9, 16.25], [-7.66, 7.21, 17.5], [-6.38, 2.7, 17.5], [-6.38, 1.79, 18.83], [-7.66, 0.92, 18.81], [-7.66, 7.04, 19.83], [-6.38, 2.76, 20.0], [-7.66, 7.03, 7.54], [-6.38, 6.38, 7.33], [-6.38, 5.41, 8.55], [-7.66, 4.53, 8.57], [-7.66, 3.61, 9.89], [-6.38, 6.32, 9.87], [-6.38, 5.42, 11.14], [-7.66, 4.51, 11.14], [-7.66, 7.22, 12.42], [-6.38, 6.32, 12.42], [-6.38, 5.42, 13.69], [-7.66, 4.51, 13.69], [-7.66, 3.61, 14.97], [-6.38, 6.32, 14.97], [-6.38, 5.42, 16.25], [-7.66, 4.51, 16.25], [-7.66, 3.6, 17.5], [-6.38, 6.31, 17.52], [-6.39, 5.4, 18.84], [-7.66, 4.52, 18.82], [-7.67, 3.42, 19.85], [-6.39, 6.35, 20.07], [-5.11, 3.42, 7.54], [-3.83, 2.76, 7.33], [-3.83, 1.8, 8.55], [-5.11, 0.92, 8.57], [-5.11, 7.22, 9.89], [-3.83, 2.71, 9.87], [-3.83, 1.81, 11.14], [-5.11, 0.9, 11.14], [-5.11, 3.61, 12.42], [-3.83, 2.71, 12.42], [-3.83, 1.81, 13.69], [-5.11, 0.9, 13.69], [-5.11, 0.0, 14.97], [-3.83, 2.71, 14.97], [-3.83, 1.81, 16.25], [-5.11, 0.9, 16.25], [-5.1, 7.21, 17.51], [-3.83, 2.7, 17.55], [-3.82, 1.76, 18.84], [-5.1, 0.91, 18.85], [-5.1, 6.99, 19.87], [-3.84, 2.84, 20.21], [-5.11, 7.03, 7.54], [-3.83, 6.38, 7.33], [-3.83, 5.41, 8.55], [-5.11, 4.53, 8.57], [-5.11, 3.61, 9.89], [-3.83, 6.32, 9.87], [-3.83, 5.42, 11.14], [-5.11, 4.51, 11.14], [-5.11, 7.22, 12.42], [-3.83, 6.32, 12.42], [-3.83, 5.42, 13.69], [-5.11, 4.51, 13.69], [-5.11, 3.61, 14.97], [-3.83, 6.32, 14.97], [-3.83, 5.42, 16.25], [-5.11, 4.51, 16.25], [-5.11, 3.6, 17.5], [-3.83, 6.32, 17.52], [-3.83, 5.42, 18.85], [-5.11, 4.53, 18.81], [-5.14, 3.47, 19.85], [-3.85, 6.31, 20.08], [-2.55, 3.42, 7.54], [-1.28, 2.76, 7.33], [-1.28, 1.8, 8.55], [-2.55, 0.92, 8.57], [-2.55, 7.22, 9.89], [-1.28, 2.71, 9.87], [-1.28, 1.81, 11.14], [-2.55, 0.9, 11.14], [-2.55, 3.61, 12.42], [-1.28, 2.71, 12.42], [-1.28, 1.81, 13.69], [-2.55, 0.9, 13.69], [-2.55, 0.0, 14.97], [-1.28, 2.71, 14.97], [-1.28, 1.81, 16.25], [-2.55, 0.9, 16.25], [-2.55, 7.22, 17.54], [-1.28, 2.7, 17.52], [-1.28, 1.79, 18.87], [-2.56, 0.92, 18.88], [-2.54, 7.05, 20.11], [-1.27, 2.79, 20.08], [-2.55, 7.03, 7.54], [-1.28, 6.38, 7.33], [-1.28, 5.41, 8.55], [-2.55, 4.53, 8.57], [-2.55, 3.61, 9.89], [-1.28, 6.32, 9.87], [-1.28, 5.42, 11.14], [-2.55, 4.51, 11.14], [-2.55, 7.22, 12.42], [-1.28, 6.32, 12.42], [-1.28, 5.42, 13.69], [-2.55, 4.51, 13.69], [-2.55, 3.61, 14.97], [-1.28, 6.32, 14.97], [-1.28, 5.42, 16.25], [-2.55, 4.51, 16.25], [-2.55, 3.6, 17.51], [-1.28, 6.32, 17.52], [-1.27, 5.41, 18.84], [-2.56, 4.53, 18.82], [-2.52, 3.48, 19.87], [-1.25, 6.32, 20.05], [-0.0, 3.42, 7.54], [-8.94, 2.76, 7.33], [-8.94, 1.8, 8.55], [-0.0, 0.92, 8.57], [-10.21, 7.22, 9.89], [-8.94, 2.71, 9.87], [-8.94, 1.81, 11.14], [-10.21, 0.9, 11.14], [0.0, 3.61, 12.42], [-8.94, 2.71, 12.42], [-8.94, 1.81, 13.69], [-10.21, 0.9, 13.69], [-10.21, 0.0, 14.97], [-8.94, 2.71, 14.97], [-8.94, 1.81, 16.25], [0.0, 0.9, 16.25], [-0.01, -0.01, 17.5], [-8.94, 2.7, 17.52], [-8.94, 1.79, 18.85], [-0.01, 0.92, 18.83], [0.0, 7.01, 19.84], [-8.93, 2.76, 20.07], [-0.0, 7.03, 7.54], [-8.94, 6.38, 7.33], [-8.94, 5.41, 8.55], [-0.0, 4.53, 8.57], [-10.21, 3.61, 9.89], [-8.94, 6.32, 9.87], [-8.94, 5.42, 11.14], [-10.21, 4.51, 11.14], [0.0, 7.22, 12.42], [-8.94, 6.32, 12.42], [-8.94, 5.42, 13.69], [-10.21, 4.51, 13.69], [-10.21, 3.61, 14.97], [-8.94, 6.32, 14.97], [-8.94, 5.42, 16.25], [0.0, 4.51, 16.25], [-10.21, 3.6, 17.51], [-8.94, 6.31, 17.51], [-8.94, 5.4, 18.83], [0.01, 4.52, 18.82], [-10.2, 3.45, 19.88], [-8.92, 6.38, 20.01], [-0.2, 3.96, 39.92], [-9.34, 1.86, 40.51], [-10.18, 0.69, 38.53], [-9.3, 5.54, 38.48], [-10.18, 4.29, 36.52], [-9.31, 1.9, 36.52], [-10.17, 0.68, 34.57], [-9.31, 5.52, 34.57], [-10.17, 4.29, 32.61], [-9.31, 1.91, 32.6], [-10.17, 0.68, 30.64], [-9.31, 5.52, 30.64], [-10.17, 4.29, 28.68], [-9.31, 1.91, 28.68], [-10.19, 0.67, 26.74], [-9.29, 5.52, 26.77], [-10.27, 4.32, 24.87], [-9.3, 1.92, 24.79], [-0.1, 0.38, 23.3], [-9.39, 5.4, 22.89], [-3.6, 6.37, 39.92], [-2.53, 4.27, 40.51], [-3.37, 3.1, 38.53], [-2.49, 0.72, 38.48], [-3.37, 6.7, 36.52], [-2.5, 4.31, 36.52], [-3.36, 3.09, 34.57], [-2.5, 0.7, 34.57], [-3.36, 6.7, 32.61], [-2.5, 4.32, 32.6], [-3.36, 3.09, 30.64], [-2.5, 0.7, 30.64], [-3.36, 6.7, 28.68], [-2.5, 4.32, 28.68], [-3.33, 3.14, 26.64], [-2.51, 0.7, 26.64], [-3.33, 6.59, 24.69], [-2.49, 4.29, 24.63], [-3.91, 2.48, 21.91], [-2.47, 0.66, 22.54], [-7.01, 1.56, 39.92], [-5.94, 6.68, 40.51], [-6.77, 5.51, 38.53], [-5.9, 3.13, 38.48], [-6.77, 1.88, 36.52], [-5.91, 6.72, 36.52], [-6.77, 5.5, 34.57], [-5.9, 3.11, 34.57], [-6.77, 1.89, 32.61], [-5.9, 6.72, 32.6], [-6.77, 5.5, 30.64], [-5.9, 3.11, 30.64], [-6.77, 1.89, 28.68], [-5.9, 6.72, 28.68], [-6.77, 5.48, 26.75], [-5.89, 3.11, 26.78], [-6.76, 1.85, 24.88], [-5.87, 6.74, 24.75], [-7.02, 5.25, 23.28], [-5.94, 3.13, 23.02]], "largest_force_eV_per_A": 0.118}, "notes_on_the_results": {"warnings": ["In the slab of BeTe, the elements' potentials have shifted from the bulk's by amounts that differ by 0.31 eV, and their mean places its edges.", "The joined cell has rearranged, moving an atom of Be in BeTe by 1.2 Å, and another search could end elsewhere."]}, "run_times": ["structure search with the learned potential PET-MAD and D3 (236 atoms): 935 s on 16 vCPUs (AMD EPYC).", "r²SCAN+rVV10 potentials and edges of a bulk crystal in our DFT code, 2 runs (2 atoms): 4 to 5 s each on 16 vCPUs (AMD EPYC).", "HSE06 band edges of a bulk crystal in our DFT code, 2 runs (2 atoms): 6 s each on 16 vCPUs (AMD EPYC, Intel Xeon).", "r²SCAN+rVV10 relaxation of a slab in our DFT code, 4 runs (60 to 236 atoms): 55 to 1,286 s each on 16 vCPUs (AMD EPYC, Intel Xeon).", "r²SCAN+rVV10 single point of a slab in our DFT code, 3 runs (60 to 236 atoms): 47 to 270 s each on 16 vCPUs (AMD EPYC, Intel Xeon)."]}